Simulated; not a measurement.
{"material": "I4/mmm NbPd₃(112) on R-3 ZnPtF₆(01-12)", "family": "metals on semiconductors and insulators", "design": {"substrate": "ZnPtF6", "film": "NbPd3", "fit": 1}, "method": "One abrupt interface between two stoichiometric slabs in vacuum, at 0 K, with the film strained to the substrate. Indices are on the axes of each space group's standard setting. Each crystal was relaxed beforehand in r²SCAN+rVV10 in VASP. The learned potential PET-MAD ranked its faces and endings, and with D3 chose the arrangement, and but for magnetic metals and some other magnets set the film's thinning and inner displacements and each slab's far face, which DFT holds as they are. r²SCAN+rVV10 in our DFT code (PAW, 480 eV, dipole correction) relaxed up to 6 Å on each side of the interface, and the same atoms of each slab alone, for up to three pairs of endings. The values are those of the pair with the highest work of separation less the cost of its two cuts, which is the potential's less what the bare slabs gain in DFT. Band edges are those of the unstrained bulk crystals in HSE06, plus any spin–orbit shift from r²SCAN in VASP, lined up by the atoms' potentials in each slab's middle, and followed to the interface along any field there.", "check_against_measurements": {"summary": "The barriers were compared with published measurements on 249 pairs, whatever face was measured and with a pair's two barriers related by its measured gap, and were 0.45 eV off for electrons and 0.53 for holes (root mean square), with the largest misses on wide gaps. Their differences between two substrates under one metal beat predicting none, though for electrons only narrowly without the gaps of over 5 eV, but those between two metals on one substrate didn't: they were 0.44 eV off against 0.38, though 70% of those measured at 0.2 eV or more had the right sign. The works were compared with those of 62 pairs, mostly from liquid drops on ceramics or glass and then raised by 28% (the median by which the solid metals' calculated surface energies exceed their liquids' measured surface tensions), and were 0.76 J/m² too high on average, most of all on nitrides, SiC and diamond, and their differences were worse than predicting none (1.04 against 0.54 J/m²). The dipole is unchecked. Where two metals' barriers were calculated to differ by 0.65 eV or more, the measured difference was typically a third of that, so a ranking of metals is the calculation's, and may not hold in real contacts. The 25 electron barriers that were calculated at 0.6 eV or less, with 1.5 eV or more for holes, were 0.5 eV too low on average. About a fifth of the library was added after this comparison: most of its magnets, ordered alloys and semimetals, every crystal of over 24 atoms, and those with Pr, Nd or a noble gas. Eleven electron barriers with those metals, seven of them Cr's, were then 0.77 eV off, or 0.43 without Cr on BN, which was 2.2 eV too low. Three more were stopped unfinished.", "properties": {"electron barrier": {"bar": "missed, with an error in a change of substrate of 0.63 eV, against a bar of 0.40 and 1.31 for predicting no change", "least_change_taken_as_resolved": "0.65 eV"}, "hole barrier": {"bar": "missed, with an error in a change of substrate of 0.80 eV, against a bar of 0.40 and 1.71 for predicting no change", "least_change_taken_as_resolved": "0.8 eV"}}, "failed": {"a barrier's change between two metals on one substrate": "an error of 0.44 eV, against a bar of 0.40 and 0.38 for predicting no change", "work of separation": "an error in a change of 1.04 J/m², against a bar of 0.45 and 0.54 for predicting no change"}}, "known_limit": "Against measurements of liquid metals on crystals with a gap, this method's works of separation did worse than predicting no change. They are those of ideal, clean faces, and can be many times the measured ones, above all on diamond, SiC and nitrides. Our DFT code often warns that a k-mesh, which is shifted off Γ, lacks the crystal's symmetry. For 107 bulk crystals with that warning, the HSE06 gaps were within 0.1 eV of VASP's. Its effect on the slabs is untested.", "warnings": ["Nothing tests how far the two crystals would react in time, or whether this interface could be grown. Other faces, endings or oxygen contents can give very different values."], "caution": "Some of these results are doubtful; see the notes after them.", "substrate": {"formula": "ZnPtF6", "space_group": "R-3", "lattice_lengths_A": [4.885, 4.885, 13.763], "face": "(01-12)", "cells_in_the_ending": 1, "outer_planes_before_relaxing": "F, F₂ at 1.2 Å, ZnPt at 1.8 Å, F₂ at 2.4 Å (the cut goes through a plane of F₂, and leaves it partly filled, with F)", "on_the_relaxed_bare_face": "each element's outermost atom lies at a depth of 0.0 Å for F, 1.7 Å for Pt and 1.9 Å for Zn", "hse06_gap_eV": 4.27, "r2scan_rvv10_gap_without_spin_orbit_coupling_eV": 2.73, "spin_orbit_coupling_included": true, "bare_ionisation_energy_eV": 10.16, "bare_electron_affinity_eV": 5.9}, "film": {"formula": "NbPd3", "space_group": "I4/mmm", "lattice_lengths_A": [3.896, 3.896, 7.995], "face": "(112)", "cells_in_the_ending": 1, "outer_planes_before_relaxing": "NbPd₃, NbPd₃ at 2.3 Å", "on_the_relaxed_bare_face": "each element's outermost atom lies at a depth of 0.0 Å for Pd and 0.3 Å for Nb", "note": "The lattice lengths are the unstrained crystal's, and the bare levels the strained film's.", "bare_work_function_eV": 4.95}, "fit": "1 cell of NbPd₃(112) on 1 of ZnPtF₆(01-12), with [11-1] along [2-1-10], in 26.3 Å² and 64 atoms; the film is strained by +0.6% and −2.3% in the plane and +0.8% along its normal", "values": {"electron_barrier_eV": 1.6, "hole_barrier_eV": 2.67, "work_of_separation_J_per_m2": 1.35, "shortest_distance_across_A": 1.92, "interface_dipole_eV": -2.54}, "standard_errors": {}, "definitions": {"electron_barrier_eV": "The substrate's conduction edge less the Fermi level.", "hole_barrier_eV": "The Fermi level less the substrate's valence edge.", "work_of_separation_J_per_m2": "The energy to part the interface into two relaxed slabs, with the film still strained.", "shortest_distance_across_A": "The shortest distance between an atom of the substrate and one of the film.", "interface_dipole_eV": "How far joining raises the film's levels against the substrate's, from where a common vacuum level puts them."}, "search": ["the learned potential PET-MAD, with D3's dispersion, relaxed 32 placings, and has a work of separation of 1.62 J/m² for this one", "ZnPtF₆ ends, before relaxing and in one cell of its face, in F, F₂ at 1.2 Å, ZnPt at 1.8 Å, F₂ at 2.4 Å (the cut goes through a plane of F₂, and leaves it partly filled, with F)", "NbPd₃ ends, before relaxing and in one cell of its face, in NbPd₃, NbPd₃ at 2.3 Å"], "other_endings": [], "bonding": "shortest distance across 1.92 Å (Nb–F, the film's atom first); contacts within 1.17 times their covalent radii and 0.7 Å of both atoms' shortest: Nb–F 3.8 per nm² at 1.92 Å", "structure": {"cell_A": [[4.885, 0.0, 0.0], [0.0, 5.385, 0.0], [0.0, 0.0, 44.8]], "symbols": "F F F Zn Pt F F F F F F Zn Pt F F F F F F Zn Pt F F F F F F Zn Pt F F F F F F Zn Pt F F F Nb Pd Pd Pd Nb Pd Pd Pd Nb Pd Pd Pd Nb Pd Pd Pd Nb Pd Pd Pd Nb Pd Pd Pd", "substrate_atoms": 40, "positions_from_the_learned_potential_A": [[3.17, 4.91, 6.71], [0.87, 0.3, 7.88], [1.58, 3.0, 7.86], [0.08, 1.94, 8.62], [2.44, 4.66, 8.44], [3.28, 0.95, 8.99], [4.01, 3.64, 8.97], [1.68, 4.38, 10.26], [0.84, 1.69, 10.41], [3.33, 2.42, 11.53], [4.09, 5.15, 11.55], [2.43, 4.13, 12.11], [0.01, 1.43, 12.15], [0.8, 3.12, 12.71], [1.59, 0.46, 12.73], [4.09, 1.19, 13.9], [3.23, 3.89, 13.97], [0.85, 4.62, 15.15], [1.64, 1.96, 15.16], [0.0, 0.95, 15.74], [2.44, 3.65, 15.74], [3.24, 5.33, 16.32], [4.03, 2.68, 16.33], [1.65, 3.4, 17.51], [0.79, 0.72, 17.57], [3.3, 1.45, 18.75], [4.09, 4.18, 18.77], [2.45, 3.17, 19.3], [0.0, 0.47, 19.33], [0.84, 2.14, 19.95], [1.56, 4.85, 19.97], [4.04, 0.21, 21.09], [3.3, 2.91, 21.3], [0.94, 3.53, 22.51], [1.67, 0.83, 22.44], [4.86, 5.21, 22.78], [2.53, 2.5, 23.02], [3.41, 4.13, 23.73], [4.07, 1.43, 23.68], [1.64, 2.06, 24.79], [3.55, 4.98, 37.84], [3.52, 2.29, 38.09], [1.05, 0.95, 38.0], [1.05, 3.63, 38.0], [0.18, 2.29, 35.82], [0.22, 4.98, 35.74], [2.64, 3.63, 35.73], [2.64, 0.94, 35.72], [1.75, 4.98, 33.47], [1.75, 2.29, 33.47], [4.2, 0.94, 33.47], [4.2, 3.63, 33.47], [3.27, 2.29, 31.24], [3.29, 4.98, 31.21], [0.83, 3.63, 31.19], [0.84, 0.94, 31.19], [4.87, 4.97, 28.83], [4.82, 2.28, 28.92], [2.4, 0.94, 28.94], [2.41, 3.63, 28.95], [1.5, 2.29, 26.78], [1.53, 4.95, 26.63], [4.0, 3.64, 26.67], [4.0, 0.91, 26.68]], "relaxed_positions_A": [[3.17, 4.91, 6.71], [0.87, 0.3, 7.88], [1.58, 3.0, 7.86], [0.08, 1.94, 8.62], [2.44, 4.66, 8.44], [3.28, 0.95, 8.99], [4.01, 3.64, 8.97], [1.68, 4.38, 10.26], [0.84, 1.69, 10.41], [3.33, 2.42, 11.53], [4.09, 5.15, 11.55], [2.43, 4.13, 12.11], [0.01, 1.43, 12.15], [0.8, 3.12, 12.71], [1.59, 0.46, 12.73], [4.09, 1.19, 13.9], [3.23, 3.89, 13.97], [0.85, 4.62, 15.15], [1.64, 1.96, 15.16], [0.0, 0.95, 15.74], [2.44, 3.65, 15.74], [3.24, 5.33, 16.32], [4.03, 2.68, 16.33], [1.65, 3.4, 17.51], [0.79, 0.72, 17.57], [3.3, 1.45, 18.75], [4.09, 4.18, 18.77], [2.46, 3.16, 19.38], [-0.01, 0.48, 19.32], [0.8, 2.14, 19.92], [1.54, 4.87, 19.95], [4.03, 0.26, 21.07], [3.24, 3.0, 21.18], [0.87, 3.42, 22.58], [1.6, 0.7, 22.51], [4.77, 5.08, 22.77], [2.48, 2.38, 23.06], [3.37, 4.02, 23.76], [4.02, 1.3, 23.71], [1.56, 1.76, 25.03], [3.16, 4.79, 38.02], [3.13, 2.1, 38.26], [0.66, 0.76, 38.17], [0.66, 3.44, 38.18], [-0.21, 2.1, 35.99], [-0.18, 4.79, 35.91], [2.25, 3.44, 35.9], [2.25, 0.75, 35.9], [1.36, 4.79, 33.64], [1.36, 2.1, 33.64], [3.8, 0.75, 33.64], [3.8, 3.44, 33.64], [2.9, 2.1, 31.38], [2.92, 4.8, 31.35], [0.47, 3.45, 31.37], [0.47, 0.75, 31.37], [4.52, 4.78, 29.02], [4.44, 2.09, 29.14], [2.01, 0.75, 29.08], [2.03, 3.44, 29.11], [1.12, 2.11, 26.86], [1.16, 4.73, 26.77], [3.65, 3.43, 26.86], [3.66, 0.71, 26.87]], "largest_force_eV_per_A": 0.021}, "notes_on_the_results": {"warnings": ["ZnPtF₆'s bare levels, and so the dipole, are those of its partly filled plane, and may be far from a real surface's. So may the line-up, where the crystals hardly bond."]}, "run_times": ["structure search with the learned potential PET-MAD and D3 (64 atoms): 186 s on 16 vCPUs (AMD EPYC).", "r²SCAN+rVV10 potentials and edges of a bulk crystal in our DFT code (8 atoms): 7 s on 16 vCPUs (AMD EPYC).", "HSE06 band edges of a bulk crystal in our DFT code (8 atoms): 16 s on 16 vCPUs (Intel Xeon).", "r²SCAN+rVV10 relaxation of a slab in our DFT code, 4 runs (24 to 64 atoms): 47 to 1,621 s each on 16 vCPUs (Intel Xeon).", "r²SCAN+rVV10 single point of a slab in our DFT code, 3 runs (24 to 64 atoms): 47 to 210 s each on 16 vCPUs (Intel Xeon)."]}